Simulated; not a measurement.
{"formula": "SrMg2(AsO4)2", "space_group": "P-1", "property": "elastic stiffness", "method": {"name": "r²SCAN, from the stresses under strains of about 1% with the atoms relaxed, at 0 K", "program": "dft", "known_error": "In our tests of r²SCAN on semiconductors and insulators without moments, the bulk modulus was typically 6% from the measured one (167 crystals), and the shear modulus 4%, mostly too high (57)."}, "notes": ["The constants are the independent ones, in Voigt's notation, with x along a and y in the plane of a and b.", "The first three moduli are a polycrystal's, as Hill's means of Reuss's and Voigt's bounds, and they give the sound speeds and the Debye temperature. The hydrostatic bulk modulus is a single crystal's, in the limit of zero pressure. The minimum conductivity is Cahill's estimate of what vibrations alone would carry in the same solid fully disordered, at high temperature, and isn't the crystal's.", "An elastically stable crystal can still have unstable vibrations.", "The remaining notes are on the crystal's structure and ground state.", "The gap in r²SCAN is typically 20 to 30% too narrow, by our tests."], "structure": {"cell": {"a": 5.64, "b": 7.094, "c": 9.41, "alpha": 111.51, "beta": 100.95, "gamma": 98.58}, "sites": [["Sr", "2i", 0.2487, 0.2, 0.447], ["Mg", "2i", 0.1358, 0.8567, 0.0582], ["Mg", "2i", 0.4812, 0.3876, 0.1606], ["As", "2i", 0.103, 0.5779, 0.2579], ["As", "2i", 0.3455, 0.0238, 0.8019], ["O", "2i", 0.105, 0.9461, 0.8685], ["O", "2i", 0.1218, 0.399, 0.0833], ["O", "2i", 0.1562, 0.8178, 0.2614], ["O", "2i", 0.1706, 0.475, 0.7004], ["O", "2i", 0.2385, 0.9913, 0.6152], ["O", "2i", 0.3472, 0.5448, 0.3758], ["O", "2i", 0.4383, 0.1215, 0.1931], ["O", "2i", 0.4782, 0.7379, 0.0623]], "relaxed_in": "r²SCAN", "starting_structure": "a guess, made by putting other elements into another crystal's structure, and relaxing or resizing it with learned potentials"}, "values": {"bulk_modulus_GPa": 66.7, "shear_modulus_GPa": 39.4, "young_modulus_GPa": 98.7, "poisson_ratio": 0.25, "elastically_stable": true, "elastic_constants_GPa": {"C11": 185, "C12": 52.7, "C13": 52.2, "C22": 62.3, "C23": 47.3, "C33": 136, "C44": 47.6, "C55": 48.2, "C66": 45.5, "C14": 9.5, "C15": 8.8, "C16": 7.2, "C24": 8.8, "C25": 4.2, "C26": 7.3, "C34": 5.6, "C35": 4.6, "C36": 0.7, "C45": -0.8, "C46": -1.5, "C56": 5.9}, "density_g_per_cm3": 4.12, "hydrostatic_bulk_modulus_GPa": 56.9, "bulk_modulus_bounds_GPa": [56.9, 76.4], "shear_modulus_bounds_GPa": [35.1, 43.7], "universal_anisotropy_index": 1.6, "bulk_over_shear_modulus": 1.69, "young_moduli_along_x_y_z_GPa": [138, 37.3, 98.5], "linear_compressibilities_along_x_y_z_per_TPa": [1.03, 14.4, 2.15], "longitudinal_sound_speed_km_per_s": 5.38, "transverse_sound_speed_km_per_s": 3.09, "mean_sound_speed_km_per_s": 3.43, "debye_temperature_K": 437, "minimum_lattice_thermal_conductivity_W_per_m_K": 1.2}, "ground_state": {"method": "r²SCAN", "program": "dft", "energy_above_hull_meV_per_atom": 0, "magnetic_order": "none"}, "run_times": {"this_property": ["r²SCAN relaxation in a fixed cell for the elastic constants, 13 runs (26 atoms, 60 k-points): from 16 s (2 steps) to 35 s (6 steps) on 16 vCPUs (AMD EPYC), summing to 5.4 min."]}}